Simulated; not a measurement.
{"material": "I4₁/amd Sn(101) on I-42m Cu₂CdGeSe₄(103)", "family": "metals on semiconductors and insulators", "design": {"substrate": "Cu2CdGeSe4", "film": "Sn", "fit": 1}, "method": "One abrupt interface between two stoichiometric slabs in vacuum, at 0 K, with the film strained to the substrate. Each crystal was relaxed beforehand in r²SCAN+rVV10 in VASP. The learned potential PET-MAD ranked its faces and endings, and with D3 chose the arrangement, and but for a ferromagnet set the film's thinning and inner displacements and each slab's far face, which DFT holds as they are. r²SCAN+rVV10 in our DFT code (PAW, 480 eV, dipole correction) relaxed up to 6 Å on each side of the interface, and the same atoms of each slab alone, for up to three pairs of endings. The values are those of the pair with the highest work of separation less what its two cuts cost in the potential. Band edges are those of the unstrained bulk crystals in HSE06, plus any spin–orbit shift from r²SCAN in VASP, lined up by the atoms' potentials in each slab's middle, and followed to the interface along any field there.", "check_against_measurements": {"summary": "The barriers were compared with published measurements on 249 pairs, whatever face was measured and with a pair's two barriers related by its measured gap, and were 0.45 eV off for electrons and 0.53 for holes (root mean square), with the largest misses on wide gaps. Their differences between two substrates under one metal beat predicting none, though for electrons only narrowly without the gaps of over 5 eV, but those between two metals on one substrate didn't: they were 0.44 eV off against 0.38, though 70% of those measured at 0.2 eV or more had the right sign. The works were compared with those of 62 pairs, mostly from liquid drops on ceramics or glass and then raised by 28% (the median by which the solid metals' calculated surface energies exceed their liquids' measured surface tensions), and were 0.76 J/m² too high on average, most of all on nitrides, SiC and diamond, and their differences were worse than predicting none (1.04 against 0.54 J/m²). The dipole is unchecked. Where two metals' barriers were calculated to differ by 0.65 eV or more, the measured difference was typically a third of that, so a ranking of metals is the calculation's, and may not hold in real contacts. The 25 electron barriers that were calculated at 0.6 eV or less, with 1.5 eV or more for holes, were 0.5 eV too low on average. About a fifth of the library was added after this comparison: most of its magnets, ordered alloys and semimetals, every crystal of over 24 atoms, and those with Pr, Nd or a noble gas. Eleven electron barriers with those metals, seven of them Cr's, were then 0.77 eV off, or 0.43 without Cr on BN, which was 2.2 eV too low. Three more were stopped unfinished.", "properties": {"electron barrier": {"bar": "missed, with an error in a change of substrate of 0.63 eV, against a bar of 0.40 and 1.31 for predicting no change", "least_change_taken_as_resolved": "0.65 eV"}, "hole barrier": {"bar": "missed, with an error in a change of substrate of 0.80 eV, against a bar of 0.40 and 1.71 for predicting no change", "least_change_taken_as_resolved": "0.8 eV"}}, "failed": {"a barrier's change between two metals on one substrate": "an error of 0.44 eV, against a bar of 0.40 and 0.38 for predicting no change", "work of separation": "an error in a change of 1.04 J/m², against a bar of 0.45 and 0.54 for predicting no change"}}, "known_limit": "Against measurements of liquid metals on crystals with a gap, this method's works of separation did worse than predicting no change. They are those of ideal, clean faces, and can be many times the measured ones, above all on diamond, SiC and nitrides. Where a line on other endings gives only their values, their warnings weren't printed. Such an ending may have a field, charge in its bands, next to no gap or rearranged atoms, as about half of those in a test of junctions did. Our DFT code often warns that a k-mesh, which is shifted off Γ, lacks the crystal's symmetry. For 107 bulk crystals with that warning, the HSE06 gaps were within 0.1 eV of VASP's. Its effect on the slabs is untested.", "warnings": ["Nothing tests whether the two crystals would react, or whether this interface could be grown. Other faces, endings or oxygen contents can give very different values."], "caution": "Some of these results are doubtful; see the notes after them.", "substrate": {"formula": "Cu2CdGeSe4", "space_group": "I-42m", "lattice_lengths_A": [5.754, 5.754, 11.037], "face": "(103)", "cells_in_the_ending": 1, "outer_planes_before_relaxing": "Se, Ge at 0.5 Å, CuSe at 1.2 Å, Se at 1.7 Å", "hse06_gap_eV": 0.83, "spin_orbit_coupling_included": true, "bare_ionisation_energy_eV": 5.57, "bare_electron_affinity_eV": 4.74}, "film": {"formula": "Sn", "space_group": "I4_1/amd", "lattice_lengths_A": [5.836, 5.836, 3.185], "face": "(101)", "cells_in_the_ending": 1, "outer_planes_before_relaxing": "Sn, Sn at 0.7 Å, Sn at 2.8 Å", "bare_work_function_eV": 4.1}, "fit": "3 cells of Sn(101) on 1 of Cu₂CdGeSe₄(103), with [010] along [010], in 58.9 Å² and 94 atoms; the film is strained by +2.7% and −1.4% in the plane and −0.3% along its normal", "values": {"electron_barrier_eV": 0.21, "hole_barrier_eV": 0.61, "work_of_separation_J_per_m2": 0.76, "shortest_distance_across_A": 2.64, "interface_dipole_eV": -0.85}, "standard_errors": {"work_of_separation_J_per_m2": 0.01, "electron_barrier_eV": 0.21, "hole_barrier_eV": 0.21, "interface_dipole_eV": 0.1, "shortest_distance_across_A": 0.02}, "definitions": {"electron_barrier_eV": "The substrate's conduction edge less the Fermi level.", "hole_barrier_eV": "The Fermi level less the substrate's valence edge.", "work_of_separation_J_per_m2": "The energy to part the interface into two relaxed slabs, with the film still strained.", "shortest_distance_across_A": "The shortest distance between an atom of the substrate and one of the film.", "interface_dipole_eV": "How far joining raises the film's levels against the substrate's, from where a common vacuum level puts them.", "standard_errors": "Rough allowances for tied endings, a field in a slab or charge in r²SCAN's bands. They aren't statistical, and leave out the method's own error."}, "search": ["the learned potential PET-MAD, with D3's dispersion, relaxed 32 placings of 2 pairs of endings, and has a work of separation of 0.69 J/m² for this one", "Cu₂CdGeSe₄ ends, before relaxing and in one cell of its face, in Se, Ge at 0.5 Å, CuSe at 1.2 Å, Se at 1.7 Å", "Sn ends, before relaxing and in one cell of its face, in Sn, Sn at 0.7 Å, Sn at 2.8 Å"], "other_endings": ["in the same DFT with Cu₂CdGeSe₄ ending in Cu, Se at 0.3 Å, Cd at 0.8 Å, Se at 1.2 Å, which ranks 0.02 J/m² behind: electron barrier 0.11 eV, hole barrier 0.71 eV, dipole −0.65 eV and work of separation 0.74 J/m²", "another pair of endings ties with the first, in this ranking or in the potential's alone, so its values could have come first"], "bonding": "shortest distance across 2.64 Å (Sn–Cu, the film's atom first); contacts within 1.17 times their covalent radii and 0.7 Å of both atoms' shortest: Sn–Cu 1.7 per nm² at 2.64 Å, Sn–Se 3.4 per nm² at 2.74–2.85 Å, Sn–Ge 1.7 per nm² at 2.76 Å", "structure": {"cell_A": [[5.754, 0.0, 0.0], [-2.877, 10.245, 0.0], [0.0, 0.0, 51.2]], "symbols": "Cu Se Cd Se Cu Se Ge Se Cu Se Cd Se Cu Se Ge Se Cu Se Cd Se Cu Se Ge Se Cu Se Cd Se Cu Se Ge Se Cu Se Cd Se Cu Se Ge Se Cu Se Cd Se Cu Se Ge Se Cu Se Cd Se Cu Se Ge Se Cu Se Cd Se Cu Se Ge Se Sn Sn Sn Sn Sn Sn Sn Sn Sn Sn Sn Sn Sn Sn Sn Sn Sn Sn Sn Sn Sn Sn Sn Sn Sn Sn Sn Sn Sn Sn", "substrate_atoms": 64, "positions_from_the_learned_potential_A": [[0.03, 5.64, 7.6], [1.67, 4.28, 6.89], [0.47, 2.1, 7.88], [1.87, 0.05, 7.28], [-2.47, 9.2, 8.6], [-1.74, 6.76, 8.38], [2.91, 4.66, 8.89], [4.13, 2.65, 9.4], [2.57, 0.67, 9.46], [1.47, 9.23, 10.05], [0.01, 7.03, 10.4], [1.54, 4.91, 10.86], [-0.04, 3.11, 11.15], [1.33, 1.15, 11.46], [2.88, 9.47, 11.97], [-1.55, 7.54, 12.52], [2.88, 5.56, 12.75], [4.43, 3.76, 13.1], [2.88, 1.65, 13.52], [1.55, 9.78, 13.95], [0.0, 7.98, 14.3], [1.33, 5.99, 14.53], [0.0, 4.07, 15.07], [1.33, 2.15, 15.62], [-0.0, 0.16, 15.85], [-1.33, 8.61, 16.2], [2.88, 6.49, 16.62], [4.43, 4.38, 17.05], [2.88, 2.58, 17.4], [4.2, 0.6, 17.63], [0.0, 8.92, 18.17], [1.33, 7.0, 18.72], [-0.0, 5.01, 18.95], [1.55, 3.21, 19.3], [-0.0, 1.1, 19.72], [-1.33, 9.23, 20.15], [2.88, 7.43, 20.5], [4.2, 5.45, 20.72], [2.88, 3.52, 21.27], [4.2, 1.6, 21.82], [-0.0, 9.86, 22.05], [1.55, 8.06, 22.4], [0.0, 5.95, 22.82], [1.55, 3.83, 23.25], [0.0, 2.04, 23.6], [1.33, 0.05, 23.82], [2.88, 8.37, 24.37], [-1.55, 6.45, 24.92], [2.88, 4.46, 25.15], [4.44, 2.66, 25.53], [2.84, 0.59, 25.93], [1.55, 8.73, 26.32], [0.09, 6.88, 26.6], [1.33, 4.87, 26.93], [-0.04, 2.98, 27.55], [1.36, 1.1, 28.08], [2.9, 9.34, 28.22], [-1.36, 7.49, 28.4], [2.98, 5.31, 28.94], [4.57, 3.35, 29.62], [2.97, 1.57, 29.81], [1.32, 9.75, 29.96], [-0.23, 7.93, 30.45], [1.64, 6.36, 30.95], [-1.1, 8.84, 44.31], [1.78, 2.56, 43.6], [1.78, 0.14, 41.67], [1.78, 4.02, 40.88], [1.78, 1.72, 38.88], [-1.1, 9.01, 38.08], [1.76, 3.28, 36.22], [1.84, 0.54, 34.97], [1.53, 4.76, 33.19], [1.78, 1.99, 32.17], [1.78, 5.43, 44.31], [1.78, 9.39, 43.6], [1.78, 6.97, 41.67], [4.65, 0.61, 40.88], [1.78, 8.55, 38.88], [1.78, 5.6, 38.08], [1.83, 10.15, 35.98], [1.74, 7.12, 35.29], [4.66, 1.69, 33.25], [1.97, 9.07, 32.6], [4.66, 2.01, 44.31], [-1.09, 5.97, 43.6], [4.66, 3.56, 41.67], [-1.1, 7.44, 40.88], [-1.1, 5.13, 38.88], [4.66, 2.18, 38.08], [-1.13, 6.66, 36.17], [4.64, 3.61, 35.47], [-0.97, 8.39, 33.05], [-1.34, 5.5, 33.2]], "relaxed_positions_A": [[0.03, 5.64, 7.6], [1.67, 4.28, 6.89], [0.47, 2.1, 7.88], [1.87, 0.05, 7.28], [-2.47, 9.2, 8.6], [-1.74, 6.76, 8.38], [2.91, 4.66, 8.89], [4.13, 2.65, 9.4], [2.57, 0.67, 9.46], [1.47, 9.23, 10.05], [0.01, 7.03, 10.4], [1.54, 4.91, 10.86], [-0.04, 3.11, 11.15], [1.33, 1.15, 11.46], [2.88, 9.47, 11.97], [-1.55, 7.54, 12.52], [2.88, 5.56, 12.75], [4.43, 3.76, 13.1], [2.88, 1.65, 13.52], [1.55, 9.78, 13.95], [0.0, 7.98, 14.3], [1.33, 5.99, 14.53], [0.0, 4.07, 15.07], [1.33, 2.15, 15.62], [0.0, 0.16, 15.85], [-1.33, 8.61, 16.2], [2.88, 6.49, 16.62], [4.43, 4.38, 17.05], [2.88, 2.58, 17.4], [4.2, 0.6, 17.63], [0.0, 8.92, 18.17], [1.33, 7.0, 18.72], [0.0, 5.01, 18.95], [1.55, 3.21, 19.3], [0.0, 1.1, 19.72], [-1.33, 9.23, 20.15], [2.88, 7.43, 20.5], [4.2, 5.45, 20.72], [2.88, 3.52, 21.27], [4.2, 1.6, 21.82], [0.0, 9.86, 22.05], [1.55, 8.06, 22.4], [0.0, 5.95, 22.82], [1.55, 3.83, 23.25], [0.0, 2.04, 23.6], [1.33, 0.05, 23.82], [2.88, 8.37, 24.37], [-1.55, 6.45, 24.92], [2.88, 4.46, 25.15], [4.44, 2.67, 25.53], [2.83, 0.6, 25.94], [1.54, 8.74, 26.31], [0.09, 6.89, 26.6], [1.33, 4.88, 26.93], [-0.03, 2.98, 27.55], [1.36, 1.1, 28.09], [2.9, 9.35, 28.2], [-1.36, 7.5, 28.38], [2.98, 5.31, 28.93], [4.56, 3.35, 29.62], [2.97, 1.56, 29.84], [1.34, 9.76, 29.97], [-0.25, 7.97, 30.43], [1.63, 6.39, 30.96], [-1.11, 8.85, 44.34], [1.77, 2.57, 43.64], [1.76, 0.15, 41.71], [1.76, 4.03, 40.92], [1.76, 1.73, 38.92], [-1.12, 9.02, 38.12], [1.77, 3.26, 36.23], [1.83, 0.53, 34.98], [1.56, 4.76, 33.16], [1.77, 1.97, 32.15], [1.76, 5.44, 44.34], [1.77, 9.4, 43.64], [1.76, 6.98, 41.71], [4.64, 0.62, 40.92], [1.76, 8.56, 38.92], [1.76, 5.61, 38.12], [1.83, 10.13, 35.97], [1.75, 7.08, 35.29], [4.67, 1.64, 33.3], [1.96, 8.99, 32.64], [4.64, 2.02, 44.34], [-1.11, 5.98, 43.64], [4.64, 3.57, 41.71], [-1.12, 7.45, 40.92], [-1.12, 5.14, 38.92], [4.64, 2.19, 38.12], [-1.12, 6.66, 36.2], [4.64, 3.63, 35.48], [-0.96, 8.44, 33.06], [-1.33, 5.56, 33.21]], "largest_force_eV_per_A": 0.017}, "notes_on_the_results": {"warnings": ["The Fermi level has reached r²SCAN's own conduction band, whose carriers hold it back, so the barriers are less sure. The edges are read just behind the relaxed atoms."]}, "run_times": ["structure search with the learned potential PET-MAD and D3 (94 atoms): 314 s on 16 vCPUs (AMD EPYC).", "r²SCAN+rVV10 potentials and edges of a bulk crystal in our DFT code (8 atoms): 15 s on 16 vCPUs (AMD EPYC).", "HSE06 band edges of a bulk crystal in our DFT code (8 atoms): 19 s on 16 vCPUs (AMD EPYC).", "r²SCAN+rVV10 relaxation of a slab in our DFT code, 5 runs (30 to 94 atoms): 40 to 450 s each on 16 vCPUs (AMD EPYC, Intel Xeon).", "r²SCAN+rVV10 single point of a slab in our DFT code, 5 runs (30 to 94 atoms): 41 to 460 s each on 16 vCPUs (AMD EPYC)."]}